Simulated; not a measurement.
{"series": "Local modes of Si_Ga–v_Ga in zinc-blende GaAs, by charge", "what_changes": "the charge", "about": "These values are gathered from the members' own records, and the series may have further members that aren't given here. A pair of members is compared in the methods that have both. The methods disagree on it if two put it in opposite orders, each by more than any stated margin, and it's otherwise too close to tell if one is within that margin. Signs are counted likewise. A percentage is null where the mean size is within the margin. Agreement between methods doesn't show that they're right.", "quantities": [{"quantity": "the harmonic wavenumber of the highest local vibrational mode of the defect's light atoms and their neighbours, in cm⁻¹", "methods_and_checks": ["Plane-wave PAW DFT in VASP, by finite displacements, in cells of 64 to 224 sites. Each method relaxes the defect itself, on one fixed lattice. A mode counts as local only outside the host's phonon bands, so a defect with none may still vibrate faster than one whose mode lies in a gap between them. Another method's value is for the mode that is highest in r²SCAN, though it may not be that method's own highest. It's r²SCAN's value times their ratio, which may be from a smaller cell or fewer k-points. A small v is a vacancy. For modes of heavier atoms, r²SCAN passed a check against 45 measured lines in semiconductors, with none in an oxide. It found no mode for one. Its harmonic values of the rest were 2.0% off on average and 9% at worst, and its changes between defects in one host were 8% off, with the right sign in 269 of the 270 that were over 3%. HSE06 was about 2% off, and PBEsol and RPBE 3 to 4% too low."], "members": [{"member": "-2", "note": "In r²SCAN it lies 35% above the host's phonon bands. The light atom with the largest share is Si (82%), which is nearest to As at 2.36 Å and As at 2.40 Å.", "r²SCAN": 386.0, "HSE06": 395.0, "PBEsol": 377.0, "RPBE": 386.0}, {"member": "0", "note": "In r²SCAN it lies 32% above the host's phonon bands. The light atom with the largest share is Si (82%), which is nearest to As at 2.37 Å and As at 2.41 Å. Its spin is undecided.", "r²SCAN": 375.0, "HSE06": 386.0, "PBEsol": 373.0, "RPBE": 381.0}], "agreement": {"margin": 10.0, "all methods": {"on_each_member's_sign": {"agree": 2, "disagree": 0}, "on_each_pair's_order": {"agree": 0, "disagree": 0, "too_close_to_tell": 1}}, "HSE06 against r²SCAN": {"on_each_member's_sign": {"agree": 2, "disagree": 0}, "on_each_pair's_order": {"agree": 0, "disagree": 0, "too_close_to_tell": 1}, "mean_difference": 10.0, "mean_absolute_difference_as_percent_of_the_mean_size": 2.6, "mean_absolute_difference_in_changes_between_members_as_percent_of_their_mean_size": 18.2}, "PBEsol against r²SCAN": {"on_each_member's_sign": {"agree": 2, "disagree": 0}, "on_each_pair's_order": {"agree": 0, "disagree": 0, "too_close_to_tell": 1}, "mean_difference": -5.5, "mean_absolute_difference_as_percent_of_the_mean_size": 1.4, "mean_absolute_difference_in_changes_between_members_as_percent_of_their_mean_size": 63.6}, "RPBE against r²SCAN": {"on_each_member's_sign": {"agree": 2, "disagree": 0}, "on_each_pair's_order": {"agree": 0, "disagree": 0, "too_close_to_tell": 1}, "mean_difference": 3.0, "mean_absolute_difference_as_percent_of_the_mean_size": 0.8, "mean_absolute_difference_in_changes_between_members_as_percent_of_their_mean_size": 54.5}}}]}